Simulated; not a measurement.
{"reaction": "WCl5 + HI → WCl4I + HCl", "what": "Protolysis in the gas: the I of HI takes the place of Cl on W, and that leaves with its H.", "about": "One reaction of two uncharged molecules in the gas. The first is a precursor for atomic layer or chemical vapour deposition, a fragment of one or the product of its earlier exchanges, and the other a co-reactant, etchant, by-product or radical that it may meet. Such reactions run where doses overlap, and are only analogues of those on a surface. The reaction was listed by rule, so the same pair may react faster in another way, and its molecules may never have been made. Each is taken as a monomer, though some, such as BH3 and many of Al's, dimerise. Formulas show which atoms are joined, and no multiple bonds.", "method": {"program": "PySCF 2.15.1, in Gaussian basis sets with density fitting. Elements beyond Kr have scalar-relativistic core potentials, and lighter ones no relativity.", "search": "The learned potential OrbMol-v2 searched each molecule's shapes, conformers and spins. It sought the path from random guesses with the bonds half made, and by drawing the free molecules together, and followed each saddle down on both sides. Isomers of one complex are taken to interconvert freely.", "structures": "The lowest few forms of each molecule and the lowest path's saddles were relaxed in ωB97X-D3(BJ), in def2-TZVP with def2-SVP on C and H. So were that path's intermediates, and the reactants' complex and the deepest one where the potential binds them by over 34 kJ/mol, in one whole spin. That functional also gave the harmonic vibrations (by finite differences), the dipoles, the Mayer bond orders and the Hirshfeld charges, whose free atoms are spherical, spin-restricted Hartree–Fock ones.", "energies": "Single points on those structures in def2-TZVPD, with no counterpoise correction. ωB97M-V is the main method, and each molecule has the spin that is lowest in it. Open shells are unrestricted, and so is a singlet saddle, pair's complex or molecule with a partly filled d shell, where ωB97X-D3(BJ) finds that lower. Those states were tested for stability only in that functional, from which the others start. The d⁰ molecules of Cr, Ru and Os were tested too, unless a doubt says otherwise, but are taken as open shells only where all four functionals prefer that by 8 kJ/mol or more, since exact exchange favours it. Other singlet molecules are restricted and untested. r²SCAN has no exact exchange, and usually puts barriers too low. Spin–orbit coupling is left out, but for the levels of free O, OH and halogen atoms, which are from separate first-order PBE0 runs in our DFT code.", "CCSD(T)": "On restricted Hartree–Fock orbitals with a frozen core, in def2-TZVPP, plus MP2's change on going to def2-QZVPP. It isn't extrapolated to a complete basis. Transition metals' outer s and p shells, and the d shells of Ga to Br and In to I, are correlated in these valence bases with no counterpoise correction, which overbinds their saddles and complexes (by up to 26 kJ/mol, or 39%, in a few tests in MP2).", "thermal_terms": "Ideal gases at 1 bar, of rigid rotors with unscaled harmonic vibrations, each in one conformer. The entropy of modes under about 100 cm⁻¹ is damped by Grimme's formula. All the methods share these terms.", "rates": "Transition-state theory from the free reactants over each saddle, with Eckart's tunnelling. That is in series with their meeting, as hard spheres 5 Å across, and with the products' parting, by detailed balance with such a meeting (or for a single product, with its falling apart at kT/h). They're forward rates, in the limit of high pressure, with any complex in a steady state. An error of 10 kJ/mol changes one eightfold at 300 °C. The shared entropies' error can be tenfold too, and isn't in the spread."}, "known_errors": ["Against measurements on small molecules, ωB97M-V missed three of our five marks. Its reaction enthalpies are off by 7 kJ/mol on average (8%) in 27 cases with no transition metal, which passed, and by 20 (24%) in 14 with one, which missed. Its 16 rates of abstraction are off threefold on average, which passed. Its 12 other rates are off twentyfold, and their changes between like cases by 106%, which missed. The worst are its only two of transition metals: Ti(NMe2)4 with NH3 is ten million times too slow, for no known reason, and Fe(CO)4 with H2, which changes spin, 20,000 times too fast. Its 20 activation energies are off by 7 kJ/mol (42%), which missed. In that order CCSD(T), which lacks that Ti case, is off by 6%, 16%, elevenfold, eightfold and 21%. Four more cases have no calculated rate. Nearly all the rates are of silanes and germanes, and none is of Mo, W, Ru, Rh or Ir, nor of an exchange between centres, a silylation, an addition to an oxo or a transfer of O.", "In 47 random cases with a rate, most of them small, a separate search from other random starts gave one over ten times higher in 1 (2%), by 300,000 times, and over ten times lower in 2.", "DFT refines only the potential's lowest saddle for a stage, unless that fails. "], "molecules": {"WCl5": {"spin": "doublet", "reacting_bonds": ["W–Cl 2.30 Å, order 1.10"], "charges_e": ["W +0.51"], "dipole_D": 0.77, "symmetry_number": 6}, "HI": {"spin": "singlet", "reacting_bonds": ["H–I 1.61 Å, order 0.99"], "dipole_D": 0.51, "symmetry_number": 1}, "WCl4I": {"spin": "doublet", "reacting_bonds": ["W–I 2.55 Å, order 1.29"], "charges_e": ["W +0.45"], "dipole_D": 0.39, "symmetry_number": 2}, "HCl": {"spin": "singlet", "reacting_bonds": ["H–Cl 1.28 Å, order 0.99"], "dipole_D": 1.26, "symmetry_number": 1}}, "reaction_enthalpy_at_298_K_kJ_mol": {"ωB97M-V": -0.3, "PW6B95-D3(BJ)": -7.8, "PBE0-D3(BJ)": -7.1, "r²SCAN-D4": -1.5, "CCSD(T)": -11.3, "range": "11.0 kJ/mol, of values near zero", "signs": "too near zero to tell"}, "of_which_zero_point_kJ_mol": 2.2, "reaction_entropy_at_298_K_J_mol_K": 3.4, "ωB97M-V_reaction_free_energy_at_1_bar_kJ_mol": {"100 °C": -1.5, "200 °C": -1.7, "300 °C": -2.0, "400 °C": -2.3}, "paths": [{"whole_spin": "doublet", "tries": 216, "path": "The lowest found. A lower one may exist.", "stages": [{"saddle_between": "the reactants' complex and the products' complex, by descents in DFT", "imaginary_mode_cm-1": "613i", "enthalpy_over_the_free_reactants_at_298_K_kJ_mol": {"ωB97M-V": 20.8, "PW6B95-D3(BJ)": 8.8, "PBE0-D3(BJ)": 1.6, "r²SCAN-D4": 3.9, "CCSD(T)": 10.0, "range": "19.2 kJ/mol, 213% of their mean size", "signs": "too near zero to tell"}, "of_which_zero_point_kJ_mol": -1.5, "entropy_at_298_K_J_mol_K": -146.3, "parting": ["W–Cl 2.48 Å, order 0.67", "H–I 1.80 Å, order 0.59"], "forming": ["W–I 2.85 Å, order 0.60", "H–Cl 1.68 Å, order 0.33"], "charge_on_the_first_reactants_atoms_e": -0.08, "spin_on_them": 0.98, "structure_Å": "W 0.00 0.00 0.00; Cl 1.35 1.24 -1.32; Cl 1.21 0.23 1.88; Cl -1.41 -1.56 0.81; Cl -1.40 1.72 0.45; Cl 1.36 -1.93 -0.77; I -1.21 -0.69 -2.48; H 0.20 -1.69 -1.96"}]}], "rates": {"°C": [100, 200, 300, 400], "log10_rate_constant_cm3_per_molecule_and_s": {"ωB97M-V": [-16.8, -16.1, -15.5, -15.1], "PW6B95-D3(BJ)": [-15.2, -14.7, -14.4, -14.1], "PBE0-D3(BJ)": [-14.2, -13.9, -13.8, -13.6], "r²SCAN-D4": [-14.5, -14.2, -14.0, -13.8], "CCSD(T)": [-15.3, -14.9, -14.5, -14.2], "range": [2.6, 2.2, 1.7, 1.5]}, "ωB97M-V_log10_chance_per_collision": [-7.2, -6.5, -6.0, -5.6], "ωB97M-V_limited_at_300_°C_by": "a saddle", "ωB97M-V_tunnelling_factor_at_the_highest_saddle": [1.3, 1.2, 1.1, 1.1]}, "doubts": ["An open 5d shell has strong spin–orbit coupling, which is left out, and can move these energies by tens of kJ/mol."], "run_times": ["search over shapes, conformers and spins, with the learned potential OrbMol-v2, 4 runs (2 to 6 atoms): 7 to 28 s each on 4 vCPUs (AMD EPYC, Intel Xeon).", "ωB97X-D3(BJ) relaxations and vibrations, and single points in four functionals, in PySCF, 2 runs (6 atoms): 1,793 to 3,885 s each on 16 vCPUs (AMD EPYC).", "ωB97X-D3(BJ) relaxations and vibrations, and single points in four functionals, in PySCF, 2 runs (2 atoms): 8 to 11 s each on 4 vCPUs (AMD EPYC).", "search for a reaction's path, with the learned potential OrbMol-v2, 2 runs (8 atoms): 92 to 180 s each on 16 vCPUs (Intel Xeon).", "ωB97X-D3(BJ) saddle search and vibrations, and single points in four functionals, in PySCF (8 atoms): 5,189 s on 8 vCPUs (AMD EPYC).", "CCSD(T) in a triple-zeta basis, and MP2 in that and a quadruple-zeta one, in PySCF (8 atoms): 11,041 s on 32 vCPUs (Intel Xeon).", "CCSD(T) in a triple-zeta basis, and MP2 in that and a quadruple-zeta one, in PySCF, 2 runs (6 atoms): 5,439 to 9,334 s each on 16 vCPUs (AMD EPYC).", "CCSD(T) in a triple-zeta basis, and MP2 in that and a quadruple-zeta one, in PySCF, 2 runs (2 atoms): 4 to 5 s each on 4 vCPUs (AMD EPYC)."]}